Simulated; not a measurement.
{"material": "P4/mmm FePt(001) on P-4m2 Ga₂AsP(001) [zincblende (100)]", "family": "metals on semiconductors and insulators", "design": {"substrate": "Ga2AsP", "film": "FePt", "fit": 1}, "method": "One abrupt interface between two stoichiometric slabs in vacuum, at 0 K, with the film strained to the substrate. Indices are on the axes of each space group's standard setting. Each crystal was relaxed beforehand in r²SCAN+rVV10 in VASP. The learned potential PET-MAD ranked its faces and endings, and with D3 chose the arrangement, and but for magnetic metals and some other magnets set the film's thinning and inner displacements and each slab's far face, which DFT holds as they are. r²SCAN+rVV10 in our DFT code (PAW, 480 eV, dipole correction) relaxed up to 6 Å on each side of the interface, and the same atoms of each slab alone, for up to three pairs of endings. The values are those of the pair with the highest work of separation less the cost of its two cuts, which is the potential's less what the bare slabs gain in DFT. The potential has no spin, so for each of a magnet's other endings its best pair was relaxed in the same way, however far behind it ranked there. They're ranked against single points of the first search's leading pair on that build. In that ranking the cuts' costs are from the bare slabs' DFT energies. Any lead of under 0.4 J/m² then counts as a tie, as does one against a further pair that rests on the cost of a slab whose two faces are unlike. Band edges are those of the unstrained bulk crystals in HSE06, plus any spin–orbit shift, lined up by the atoms' potentials in each slab's middle, and followed to the interface along any field there. The spin–orbit shifts of Ga₂AsP are from r²SCAN in VASP.", "check_against_measurements": {"summary": "The barriers were compared with published measurements on 249 pairs, whatever face was measured and with a pair's two barriers related by its measured gap, and were 0.45 eV off for electrons and 0.53 for holes (root mean square), with the largest misses on wide gaps. Their differences between two substrates under one metal beat predicting none, though for electrons only narrowly without the gaps of over 5 eV, but those between two metals on one substrate didn't: they were 0.44 eV off against 0.38, though 70% of those measured at 0.2 eV or more had the right sign. The works were compared with those of 62 pairs, mostly from liquid drops on ceramics or glass and then raised by 28% (the median by which the solid metals' calculated surface energies exceed their liquids' measured surface tensions), and were 0.76 J/m² too high on average, most of all on nitrides, SiC and diamond, and their differences were worse than predicting none (1.04 against 0.54 J/m²). The dipole is unchecked. Where two metals' barriers were calculated to differ by 0.65 eV or more, the measured difference was typically a third of that, so a ranking of metals is the calculation's, and may not hold in real contacts. The 25 electron barriers that were calculated at 0.6 eV or less, with 1.5 eV or more for holes, were 0.5 eV too low on average. About a fifth of the library was added after this comparison: most of its magnets, ordered alloys and semimetals, every crystal of over 24 atoms, and those with Pr, Nd or a noble gas. Eleven electron barriers with those metals, seven of them Cr's, were then 0.77 eV off, or 0.43 without Cr on BN, which was 2.2 eV too low. Three more were stopped unfinished.", "properties": {"electron barrier": {"bar": "missed, with an error in a change of substrate of 0.63 eV, against a bar of 0.40 and 1.31 for predicting no change", "least_change_taken_as_resolved": "0.65 eV"}, "hole barrier": {"bar": "missed, with an error in a change of substrate of 0.80 eV, against a bar of 0.40 and 1.71 for predicting no change", "least_change_taken_as_resolved": "0.8 eV"}}, "failed": {"a barrier's change between two metals on one substrate": "an error of 0.44 eV, against a bar of 0.40 and 0.38 for predicting no change", "work of separation": "an error in a change of 1.04 J/m², against a bar of 0.45 and 0.54 for predicting no change"}}, "known_limit": "Against measurements of liquid metals on crystals with a gap, this method's works of separation did worse than predicting no change. They are those of ideal, clean faces, and can be many times the measured ones, above all on diamond, SiC and nitrides.", "warnings": ["Under this face, Ga₂AsP's ordered cell has planes with unlike shares of As and P, where a random alloy's are alike. So its bare levels and the values belong to this ordering and ending, and needn't be the alloy's.", "Ga₂AsP is a small ordered cell, which stands for a crystal whose mixed atoms are usually disordered. Its gap and band edges may differ from a random one's by a few tenths of an eV.", "Nothing tests how far the two crystals would react in time, or whether this interface could be grown. Other faces, endings or oxygen contents can give very different values."], "caution": "Some of these results are doubtful; see the notes after them.", "substrate": {"formula": "Ga2AsP", "space_group": "P-4m2", "lattice_lengths_A": [3.912, 3.912, 5.561], "face": "(001)", "cells_in_the_ending": 2, "outer_planes_before_relaxing": "Ga, As₂ at 1.4 Å, Ga₂ at 2.9 Å", "on_the_relaxed_bare_face": "each element's outermost atom lies at a depth of 0.0 Å for Ga, 0.2 Å for As and 3.1 Å for P", "hse06_gap_eV": 1.76, "r2scan_rvv10_gap_without_spin_orbit_coupling_eV": 1.45, "spin_orbit_coupling_included": true, "bare_ionisation_energy_eV": 4.93, "bare_electron_affinity_eV": 3.17}, "film": {"formula": "FePt", "space_group": "P4/mmm", "lattice_lengths_A": [2.727, 2.727, 3.709], "face": "(001)", "cells_in_the_ending": 1, "outer_planes_before_relaxing": "Fe, Pt at 1.9 Å", "on_the_relaxed_bare_face": "each element's outermost atom lies at a depth of 0.0 Å for Fe and 1.7 Å for Pt", "note": "The lattice lengths are the unstrained crystal's, and the bare levels the strained film's.", "bare_work_function_eV": 4.32}, "fit": "4 cells of FePt(001) on 2 of Ga₂AsP(001), with [010] along [110], in 30.6 Å² and 64 atoms; the film is strained by +1.4% and +1.4% in the plane and −1.6% along its normal", "values": {"electron_barrier_eV": 1.4, "hole_barrier_eV": 0.36, "work_of_separation_J_per_m2": 2.48, "shortest_distance_across_A": 2.52, "interface_dipole_eV": -0.25}, "standard_errors": {"work_of_separation_J_per_m2": 0.09, "electron_barrier_eV": 0.29, "hole_barrier_eV": 0.29, "interface_dipole_eV": 0.34, "shortest_distance_across_A": 0.08}, "definitions": {"electron_barrier_eV": "The substrate's conduction edge less the Fermi level.", "hole_barrier_eV": "The Fermi level less the substrate's valence edge.", "work_of_separation_J_per_m2": "The energy to part the interface into two relaxed slabs, with the film still strained.", "shortest_distance_across_A": "The shortest distance between an atom of the substrate and one of the film.", "interface_dipole_eV": "How far joining raises the film's levels against the substrate's, from where a common vacuum level puts them.", "standard_errors": "Rough allowances for tied endings, a field in a slab, charge in r²SCAN's bands or a semimetal's gap on the k-mesh. They aren't statistical, and leave out the method's own error."}, "search": ["the learned potential PET-MAD, with D3's dispersion, relaxed 32 placings of 4 pairs of endings, and has a work of separation of 4.16 J/m² for this one", "Ga₂AsP(001) is made neutral by a partly filled outer plane, and ends, before relaxing and in 2 cells of its face, in Ga, As₂ at 1.4 Å, Ga₂ at 2.9 Å", "FePt ends, before relaxing and in one cell of its face, in Fe, Pt at 1.9 Å", "Ga₂AsP's indices are on its ordered cell's axes, and its (001) is the (100) face of its parent zincblende", "the potential has no spin, and was given Cr in place of Fe", "in the search, ferromagnetic FePt kept its bulk's structure throughout"], "other_endings": ["in the same DFT with Ga₂AsP ending in Ga, P₂ at 1.3 Å, Ga₂ at 2.7 Å, which ranks 0.10 J/m² behind: electron barrier 0.81 eV, hole barrier 0.95 eV, dipole +0.18 eV and work of separation 2.38 J/m², with a bare ionisation energy of 5.09 eV for Ga₂AsP and Fe–P nearest across (its joined cell's furthest atom, of Ga, moved 2.48 Å; less sure, for a rearranged joined cell)", "in the same functional, on the later build, with Ga₂AsP ending in Ga, P₂ at 1.3 Å, Ga₂ at 2.7 Å and FePt ending in Pt, Fe at 1.9 Å, which ranks 0.18 J/m² behind: electron barrier 1.43 eV, hole barrier 0.33 eV, dipole +0.43 eV and work of separation 2.30 J/m², with a bare ionisation energy of 5.09 eV for Ga₂AsP, a bare work function of 5.20 eV for FePt and Pt–P nearest across (its joined cell's furthest atom, of Ga, moved 0.59 Å)"], "bonding": "shortest distance across 2.52 Å (Fe–As, the film's atom first); contacts within 1.17 times their covalent radii and 0.7 Å of both atoms' shortest: Fe–As 26.1 per nm² at 2.52–2.56 Å, Fe–Ga 13.1 per nm² at 2.66–2.70 Å", "structure": {"cell_A": [[3.912, 3.912, 0.0], [-3.912, 3.912, 0.0], [0.0, 0.0, 48.0]], "symbols": "Ga P P Ga Ga As As Ga Ga P P Ga Ga As As Ga Ga P P Ga Ga As As Ga Ga P P Ga Ga As As Ga Pt Fe Pt Fe Pt Fe Pt Fe Pt Fe Pt Fe Pt Fe Pt Fe Pt Fe Pt Fe Pt Fe Pt Fe Pt Fe Pt Fe Pt Fe Pt Fe", "substrate_atoms": 32, "positions_from_the_learned_potential_A": [[-0.0, 5.87, 6.61], [1.73, 1.96, 6.73], [-1.73, 1.96, 6.73], [1.95, 3.91, 8.16], [-1.96, 3.91, 8.16], [3.91, 3.91, 9.62], [-0.0, 3.91, 9.62], [0.0, 5.87, 11.04], [0.0, 1.96, 11.04], [1.96, 1.96, 12.39], [1.96, 5.87, 12.39], [1.96, 3.91, 13.73], [-1.96, 3.91, 13.73], [0.0, 0.0, 15.17], [0.0, 3.91, 15.17], [0.0, 5.87, 16.61], [0.0, 1.96, 16.61], [1.96, 1.96, 17.95], [1.96, 5.87, 17.95], [1.96, 3.91, 19.29], [-1.96, 3.91, 19.29], [0.0, 0.0, 20.73], [0.0, 3.91, 20.73], [-0.0, 5.91, 22.15], [-0.0, 1.92, 22.19], [-1.93, 5.84, 23.52], [1.92, 5.84, 23.51], [1.33, 3.86, 24.71], [-1.32, 3.85, 24.72], [-1.98, 4.21, 27.09], [1.96, 4.21, 27.09], [-0.01, 2.32, 26.77], [-0.01, 6.18, 41.39], [1.95, 2.27, 39.56], [-0.01, 6.18, 37.73], [1.95, 2.27, 35.91], [-0.01, 6.18, 34.08], [1.95, 2.27, 32.26], [-0.01, 6.18, 30.43], [1.95, 2.27, 28.61], [-1.96, 4.22, 41.39], [-0.01, 0.31, 39.56], [-1.96, 4.22, 37.73], [-0.01, 0.31, 35.91], [-1.96, 4.22, 34.08], [-0.01, 0.31, 32.26], [-1.96, 4.22, 30.43], [-0.01, 0.31, 28.61], [1.95, 4.22, 41.39], [-0.01, 4.22, 39.56], [1.95, 4.22, 37.73], [-0.01, 4.22, 35.91], [1.95, 4.22, 34.08], [-0.01, 4.22, 32.26], [1.95, 4.22, 30.43], [-0.01, 4.22, 28.61], [-0.01, 2.27, 41.39], [-1.96, 2.27, 39.56], [-0.01, 2.27, 37.73], [-1.96, 2.27, 35.91], [-0.01, 2.27, 34.08], [-1.96, 2.27, 32.26], [-0.01, 2.27, 30.43], [-1.96, 2.27, 28.61]], "relaxed_positions_A": [[-0.0, 5.87, 6.61], [1.73, 1.96, 6.73], [-1.73, 1.96, 6.73], [1.95, 3.91, 8.16], [-1.96, 3.91, 8.16], [3.91, 3.91, 9.62], [-0.0, 3.91, 9.62], [0.0, 5.87, 11.04], [0.0, 1.96, 11.04], [1.96, 1.96, 12.39], [1.96, 5.87, 12.39], [1.96, 3.91, 13.73], [-1.96, 3.91, 13.73], [0.0, 0.0, 15.17], [0.0, 3.91, 15.17], [0.0, 5.87, 16.61], [0.0, 1.96, 16.61], [1.96, 1.96, 17.95], [1.96, 5.87, 17.95], [1.96, 3.91, 19.29], [-1.96, 3.91, 19.29], [0.0, 0.0, 20.73], [0.0, 3.91, 20.73], [0.0, 5.91, 22.16], [0.0, 1.91, 22.18], [-1.94, 5.87, 23.52], [1.94, 5.87, 23.52], [1.3, 3.9, 24.71], [-1.29, 3.9, 24.71], [-2.0, 4.17, 27.08], [2.0, 4.17, 27.08], [-0.0, 2.22, 27.06], [-0.0, 6.12, 41.46], [1.95, 2.21, 39.64], [-0.0, 6.12, 37.81], [1.95, 2.21, 35.99], [-0.0, 6.12, 34.16], [1.91, 2.21, 32.33], [-0.0, 6.12, 30.62], [2.11, 2.22, 28.68], [-1.96, 4.17, 41.46], [-0.0, 0.26, 39.64], [-1.96, 4.17, 37.81], [-0.0, 0.26, 35.99], [-1.96, 4.17, 34.16], [-0.0, 0.3, 32.33], [-1.96, 4.17, 30.5], [-0.0, 0.08, 28.71], [1.95, 4.17, 41.46], [-0.0, 4.17, 39.64], [1.95, 4.17, 37.81], [-0.0, 4.17, 35.99], [1.95, 4.17, 34.16], [-0.0, 4.12, 32.33], [1.95, 4.17, 30.5], [-0.0, 4.32, 28.68], [-0.0, 2.21, 41.46], [-1.96, 2.21, 39.64], [-0.0, 2.21, 37.81], [-1.96, 2.21, 35.99], [-0.0, 2.21, 34.16], [-1.92, 2.21, 32.33], [-0.0, 2.21, 30.37], [-2.11, 2.22, 28.68]], "largest_force_eV_per_A": 0.064}, "notes_on_the_results": {"warnings": ["Ga₂AsP's bare levels, and so the dipole, are those of its partly filled plane, and may be far from a real surface's. So may the line-up, where the crystals hardly bond.", "The joined cell has rearranged, moving an atom of As in Ga₂AsP by 2.2 Å, and another search could end elsewhere.", "Another arrangement ties with the reported one, so its values could have come first."]}, "run_times": ["structure search with the learned potential PET-MAD and D3 (64 atoms): 199 s on 16 vCPUs (AMD EPYC).", "r²SCAN+rVV10 potentials and edges of a bulk crystal in our DFT code (4 atoms): 7 s on 16 vCPUs (Intel Xeon).", "HSE06 band edges of a bulk crystal in our DFT code (4 atoms): 6 s on 16 vCPUs (AMD EPYC).", "r²SCAN+rVV10 relaxation of a slab in our DFT code, 7 runs (32 to 64 atoms): 44 to 3,632 s each on 16 vCPUs (Intel Xeon).", "r²SCAN+rVV10 single point of a slab in our DFT code, 5 runs (32 to 64 atoms): 42 to 561 s each on 16 vCPUs (AMD EPYC, Intel Xeon).", "r²SCAN+rVV10 single point of a slab, with spin, in our DFT code, 2 runs (64 atoms): 187 to 1,623 s each on 32 vCPUs (AMD EPYC, Intel Xeon).", "r²SCAN+rVV10 single point of a slab in our DFT code, 2 runs (32 atoms): 45 to 48 s each on 8 vCPUs (AMD EPYC).", "r²SCAN+rVV10 single point of a slab, with spin, in our DFT code, 2 runs (32 atoms): 208 to 809 s each on 8 vCPUs (AMD EPYC).", "potentials and band edges of a bulk crystal in our DFT code, in r²SCAN+rVV10 (4 atoms): 4 s on 16 vCPUs (AMD EPYC).", "r²SCAN+rVV10 relaxation of a slab in our DFT code (64 atoms): 1,861 s on 32 vCPUs (Intel Xeon).", "r²SCAN+rVV10 relaxation of a slab in our DFT code (32 atoms): 187 s on 8 vCPUs (Intel Xeon).", "r²SCAN+rVV10 relaxation of a slab in our DFT code (32 atoms): 284 s on 16 vCPUs (AMD EPYC).", "energies of bare slabs, with their faces cut and relaxed, in the learned potential PET-MAD with D3 (32 atoms): 32 s on 4 vCPUs (Intel Xeon).", "HSE06 band edges of Ga₂AsP, at listed points and over the zone, in our DFT code (4 atoms): 11 s on 16 vCPUs (Intel Xeon)."]}